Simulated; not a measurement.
{"property": "nucleation of a metal on a surface: a small cluster, flat against heaped", "metal": "In", "atoms": 4, "substrate": "bare tetragonal W₂N(001), of the β-Mo₂N type", "series": ["In clusters on bare tetragonal W₂N(001), of the β-Mo₂N type, by the number of atoms", "Clusters of 4 atoms on bare tetragonal W₂N(001), of the β-Mo₂N type, by the metal", "Clusters of 4 In atoms, by the substrate"], "slab": "The slab was cut from the bulk crystal, with 4 atomic layers. The lowest 2 are held at the bulk's places. Its cell has 96 atoms. This ordered crystal is a model of the cubic phase, whose N atoms are disordered. So a structure in which the slab's atoms have moved far can count some of that gain as binding.", "method": "Plane-wave PAW DFT, with a dipole correction, a 3×3 k-mesh and 0.15 eV of Gaussian smearing, from which the energies are extrapolated to none. PBEsol (cutoff 510 eV) chose the structures. r²SCAN+rVV10 (510 eV) and RPBE (510 eV) relaxed those again wherever they give a value, with no wider search. All are on r²SCAN+rVV10's lattice. In the DFT code each final energy had a search for lower electronic states with collinear spins, which doesn't try every magnetic order. There is no spin–orbit, zero-point or thermal term, and no vibrations were calculated. The free atom is in each method's lowest state, which needn't be the real atom's.", "search": "The learned potentials PET-MAD-S v1.6.0 and PET-OMat-S v1.0.0 (with D3) and a third one relaxed 450 random, grown and altered starts, and any that split or came within 4.3 Å of its periodic image was dropped. PBEsol at 450 eV on a 2×2 k-mesh shifted off Γ began to relax 19 of their low structures, and went on with 5, of which 2 had the full settings. A potential also chose some of the relaxations' steps, but every structure here ends on DFT's own forces (at most 0.06 eV/Å, or 0.08 in the other relaxed methods).", "definitions": "A cluster is heaped if an atom sits on top of others, or stands over 1.2 Å above one and clearly further from the slab, so an upright one counts. Any other is called flat, and can be tilted, puckered or even three-dimensional. Either may be a saddle. One under which a bond of the slab has parted counts apart, as reacted. Reactions, alloying and defects weren't searched for. But for their difference, the energies are of the lower of flat and heaped, and a positive binding is a gain.", "known_errors": "This method missed our own marks against measurements. In r²SCAN+rVV10, dimers' binding on metals had a median error of 47% (0.09 eV; always guessing the measured median gives 34%), too strong in 6 of 14, with the right sign in 10 of 11 changes over 0.1 eV. Lone atoms' binding, nearly all on metals, had a median error of 26% (0.53 eV; always guessing the measured median gives 15%), too strong in 21 of 26, with the right sign in 48 of 62 changes over 0.1 eV. Whether the flat cluster of six is the lower gave the observed wetting in 50 of 59 pairs, and wrongly said 'wets' in 9 and 'does not wet' in 0, while guessing that metals alone are wetted gets 50. No nitride, silica or passivated face was among these. A search of twice the effort from another seed, on 25 random pairs of this sort, ended over 0.1 eV lower for 8 of 129 structures and as much higher for 1 (by at most 1.2 eV, or 11% of that one's binding against free atoms). It found 6 forms that the first hadn't, and missed 3. With a denser mesh (and a metal one layer thicker) or a wider sheet, the binding per atom of 12 clusters of four against free atoms moved by at most 0.09 eV (2%). Heaped less flat moved by at most 0.11 eV (10% of its mean size), but for one case whose new search missed the lowest heap, by 2.0 eV.", "doubts": ["Some of these results are doubtful; see the notes after them."], "energies_eV": {"heaped less flat, for the whole cluster (positive if flat is lower)": {"PBEsol": 0.8, "r²SCAN+rVV10": 0.9, "RPBE": 0.5}, "binding per atom, against lone adatoms": {"PBEsol": -0.02, "r²SCAN+rVV10": 0.02, "RPBE": 0.0}, "binding of the last atom, against a lone adatom": {"PBEsol": 0.03, "r²SCAN+rVV10": 0.04, "RPBE": 0.03}, "binding per atom, against free atoms": {"PBEsol": 3.49, "r²SCAN+rVV10": 3.53, "RPBE": 2.5}, "binding against two clusters, of 2 and 2 atoms": {"PBEsol": 0.6, "r²SCAN+rVV10": 0.52, "RPBE": 0.44}}, "agreement_on_the_sign": {"heaped less flat, for the whole cluster (positive if flat is lower)": "all 3 methods agree", "binding per atom, against lone adatoms": "too close to tell, as a value is within 0.04 eV of zero"}, "structures_in_PBEsol": {"surface_cell_ang": [[12.1, 0.0], [0.0, 12.1]], "flat": {"shape": "planar", "raised_atoms": 0, "distances_between_neighbours_ang": [3.08, 3.09, 3.39], "each_atom's_nearest_in_the_slab_ang": ["W 2.85, W 2.87, W 2.90, W 2.97", "N 2.45", "W 2.84, W 2.91, W 2.94, W 2.96", "W 2.85, W 2.90, W 2.93, W 2.98"], "heights_over_the_clean_slab's_highest_atom_but_H_ang": [1.68, 2.09, 1.69, 1.71], "largest_move_of_a_slab_atom_but_H_ang": 0.33, "bader_charge_e": 0.11, "atoms'_Hirshfeld_moments_muB": [0.0, 0.0, 0.0, 0.0], "moment_of_the_cell_muB": 0.0, "work_function_eV": 4.12, "binding_within_the_cluster_lifted_off_and_frozen_eV": 4.55, "binding_of_that_frozen_cluster_to_the_slab_eV": 9.4, "distance_to_its_periodic_image_ang": 6.0, "atoms_from_its_middle_ang": ["In -0.05 2.32 -0.11", "In 0.01 -1.05 0.29", "In -3.01 -0.60 -0.10", "In 3.05 -0.67 -0.08"], "nearest_slab_atoms_ang": ["N 0.00 -0.65 -2.12", "W -4.48 0.86 -2.03", "W -1.48 3.86 -2.03", "W 4.47 -2.19 -2.03", "W 1.65 0.99 -2.01", "W -1.49 0.85 -2.16", "W -1.63 -2.30 -2.01", "W 4.55 0.82 -2.11", "W -4.55 -2.14 -2.10", "W 1.48 3.90 -2.10", "W 1.50 -2.14 -2.15"]}, "heaped": {"shape": "three-dimensional", "raised_atoms": 1, "distances_between_neighbours_ang": [2.83, 2.83, 3.05, 3.45, 3.45], "each_atom's_nearest_in_the_slab_ang": ["W 2.89, W 2.89, W 2.90, W 3.00", "W 2.89, W 2.89, W 2.90, W 3.00", "N 2.43", "W 3.84"], "heights_over_the_clean_slab's_highest_atom_but_H_ang": [1.73, 1.73, 2.08, 3.52], "largest_move_of_a_slab_atom_but_H_ang": 0.3, "bader_charge_e": 0.1, "atoms'_Hirshfeld_moments_muB": [0.0, 0.0, 0.0, 0.0], "moment_of_the_cell_muB": 0.0, "work_function_eV": 4.14, "binding_within_the_cluster_lifted_off_and_frozen_eV": 4.99, "binding_of_that_frozen_cluster_to_the_slab_eV": 8.17, "distance_to_its_periodic_image_ang": 8.7, "atoms_from_its_middle_ang": ["In 2.01 1.09 -0.53", "In -1.09 -2.01 -0.53", "In -1.41 1.41 -0.19", "In 0.49 -0.49 1.25"], "nearest_slab_atoms_ang": ["N -1.05 1.05 -2.56", "W 0.44 -3.48 -2.50", "W 3.48 -0.44 -2.50", "W 0.55 2.66 -2.48", "W -2.66 -0.55 -2.48", "W -2.54 -3.48 -2.57", "W 3.48 2.54 -2.57", "W -2.55 2.55 -2.60", "W 0.46 -0.46 -2.58"]}}, "lone_adatom": {"binding_against_the_free_atom_eV": {"PBEsol": 3.51, "r²SCAN+rVV10": 3.51, "RPBE": 2.5}, "in_PBEsol": {"each_atom's_nearest_in_the_slab_ang": ["W 2.86, W 2.86, W 2.90, W 2.90"], "heights_over_the_clean_slab's_highest_atom_but_H_ang": [1.65], "largest_move_of_a_slab_atom_but_H_ang": 0.08, "bader_charge_e": -0.03, "atoms'_Hirshfeld_moments_muB": [0.0], "moment_of_the_cell_muB": 0.0, "work_function_eV": 4.13}}, "free_atom's_unpaired_electrons": {"PBEsol": 1.0, "r²SCAN+rVV10": 1.0, "RPBE": 1.0}, "clean_slab_in_PBEsol": {"work_function_eV": 4.0}, "other_runs": "Those of the lone adatom, the clean slab and the other references are in this pair's record of two atoms, and each smaller cluster's in its own.", "notes_on_the_results": {"doubts": ["The program questioned the state or energy of the flat cluster of 3 in r²SCAN+rVV10 (unconfirmed_state), the flat cluster in r²SCAN+rVV10 (unconfirmed_state) and the heaped cluster in r²SCAN+rVV10 (unconfirmed_state).", "The clean slab is magnetic in r²SCAN+rVV10, which may be an artefact, and the energies there include whatever of that magnetism the metal quenches."]}, "run_times": ["relaxations with a learned potential, and not DFT, 5 runs (100 atoms): 1 to 12 s each on one shared H100.", "search for a cluster's structures on the learned potential PET-MAD-S v1.6.0 (100 atoms): 515 s on 8 vCPUs (AMD EPYC).", "search for a cluster's structures on the learned potential PET-OMat-S v1.0.0 (100 atoms): 230 s on 8 vCPUs (Intel Xeon).", "PBEsol points of a first look at a cluster, in the DFT code, 8 runs (100 atoms): 78 to 154 s each on 8 vCPUs (AMD EPYC, AMD EPYC 9755, Intel Xeon).", "PBEsol points of a first look at a cluster (first steps chosen on PET-OMat-S v1.0.0, corrected to them), in the DFT code, 8 runs (100 atoms): 99 to 240 s each on 8 vCPUs (AMD EPYC, AMD EPYC 9755, Intel Xeon).", "PBEsol points of a first look at a cluster (first steps chosen on PET-MAD-S v1.6.0, corrected to them), in the DFT code, 3 runs (100 atoms): 109 to 186 s each on 8 vCPUs (AMD EPYC, Intel Xeon).", "PBEsol points that relax a cluster (first steps chosen on PET-OMat-S v1.0.0, corrected to them), in the DFT code, 3 runs (100 atoms): 52 to 164 s each on 8 vCPUs (AMD EPYC, Intel Xeon).", "PBEsol points that relax a cluster (first steps chosen on PET-MAD-S v1.6.0, corrected to them), in the DFT code (100 atoms): 399 s on 8 vCPUs (Intel Xeon).", "PBEsol points that relax a cluster, in the DFT code (100 atoms): 173 s on 8 vCPUs (AMD EPYC 9755).", "PBEsol points that relax a cluster, with the search for lower states (first steps chosen on PET-OMat-S v1.0.0, corrected to them), in the DFT code, 2 runs (100 atoms): 404 to 423 s each on 32 vCPUs (AMD EPYC).", "r²SCAN+rVV10 points that relax a cluster, with the search for lower states (first steps chosen on PET-OMat-S v1.0.0, corrected to them), in the DFT code, 2 runs (100 atoms): 4,686 to 5,769 s each on 32 vCPUs (AMD EPYC).", "RPBE points that relax a cluster, with the search for lower states (first steps chosen on PET-OMat-S v1.0.0, corrected to them), in the DFT code, 2 runs (100 atoms): 542 to 670 s each on 32 vCPUs (AMD EPYC).", "PBEsol single points of a cluster lifted off its slab, with the search for lower states, in the DFT code, 2 runs (4 atoms): 81 to 85 s each on 8 vCPUs (Intel Xeon)."]}